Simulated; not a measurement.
{"material": "P4/nmm SnO(001) on P6₃/mmc SrAgP(10-10)", "family": "junctions of semiconductors and insulators", "design": {"substrate": "SrAgP", "film": "SnO", "fit": 1}, "method": "One abrupt interface between two stoichiometric slabs in vacuum, at 0 K, with the film strained to the substrate. Indices are on the axes of each space group's standard setting. Each crystal was relaxed beforehand in r²SCAN+rVV10 in VASP. The learned potential PET-MAD ranked its faces and endings, and with D3 chose the arrangement, and but for magnetic metals and some other magnets set the film's thinning and inner displacements and each slab's far face, which DFT holds as they are. r²SCAN+rVV10 in our DFT code (PAW, 480 eV, dipole correction) relaxed up to 6 Å on each side of the interface, and the same atoms of each slab alone, for up to three pairs of endings. The values are those of the pair with the highest work of separation less the cost of its two cuts, which is the potential's less what the bare slabs gain in DFT. Band edges are those of the unstrained bulk crystals in HSE06, plus any spin–orbit shift from r²SCAN in VASP, lined up by the atoms' potentials in each slab's middle, and followed to the interface along any field there.", "check_against_measurements": {"summary": "The valence offsets were compared with published measurements on 103 pairs, whatever face was measured, and the conduction offsets on 40, many of them derived from measured gaps. They were 0.91 and 0.93 eV off (root mean square). Half of the valence offsets were within 0.38 eV, but 19 missed by over 1 eV, and the worst by 3.9 eV. Sorted afterwards, those with a face that is said to be made neutral by a partly filled plane, or with a warning of a field, did no better than predicting no change, and those with a gap of over 6 eV were about 1.2 eV off. The work and the dipole are unchecked. About a fifth of the library was added after this comparison: most of its magnets, ordered alloys and semimetals, every crystal of over 24 atoms, and those with Pr, Nd or a noble gas.", "properties": {"valence offset": {"bar": "missed, with a mean error in a change of 0.92 eV, against a bar of 0.35 and 1.76 for predicting no change", "least_change_taken_as_resolved": "0.95 eV"}, "conduction offset": {"bar": "missed, with a mean error in a change of 0.70 eV, against a bar of 0.35 and 1.42 for predicting no change", "least_change_taken_as_resolved": "0.95 eV"}}}, "warnings": ["Nothing tests how far the two crystals would react in time, or whether this interface could be grown. Other faces, endings or oxygen contents can give very different values."], "caution": "Some of these results are doubtful; see the notes after them.", "substrate": {"formula": "SrAgP", "space_group": "P6_3/mmc", "lattice_lengths_A": [4.394, 4.394, 8.251], "face": "(10-10)", "cells_in_the_ending": 1, "outer_planes_before_relaxing": "Ag, P at 1.3 Å, Sr₂ at 2.5 Å", "on_the_relaxed_bare_face": "each element's outermost atom lies at a depth of 0.0 Å for Ag, 1.0 Å for P and 2.3 Å for Sr", "hse06_gap_eV": 0.94, "r2scan_rvv10_gap_without_spin_orbit_coupling_eV": 0.6, "spin_orbit_coupling_included": true, "bare_ionisation_energy_eV": 3.63, "bare_electron_affinity_eV": 2.69}, "film": {"formula": "SnO", "space_group": "P4/nmm", "lattice_lengths_A": [3.797, 3.797, 4.771], "face": "(001)", "cells_in_the_ending": 1, "outer_planes_before_relaxing": "Sn, O₂ at 1.2 Å, Sn at 2.3 Å", "on_the_relaxed_bare_face": "each element's outermost atom lies at a depth of 0.0 Å for Sn and 1.1 Å for O", "note": "The lattice lengths are the unstrained crystal's, and the bare levels the strained film's.", "hse06_gap_eV": 0.24, "r2scan_rvv10_gap_without_spin_orbit_coupling_eV": -0.01, "spin_orbit_coupling_included": true, "bare_ionisation_energy_eV": 4.34, "bare_electron_affinity_eV": 4.1}, "fit": "5 cells of SnO(001) on 2 of SrAgP(10-10), with [2-10] along [0001], in 72.5 Å² and 172 atoms; the film is strained by +3.5% and −2.8% in the plane and +0.5% along its normal", "values": {"valence_offset_eV": -0.64, "conduction_offset_eV": -1.34, "work_of_separation_J_per_m2": 0.44, "shortest_distance_across_A": 2.62, "interface_dipole_eV": 0.07, "alignment": "a broken gap (type III), with the lower conduction edge in SnO and the higher valence edge in SrAgP"}, "standard_errors": {"valence_offset_eV": 0.2, "conduction_offset_eV": 0.2, "interface_dipole_eV": 0.2}, "definitions": {"valence_offset_eV": "The film's valence edge less the substrate's.", "conduction_offset_eV": "The film's conduction edge less the substrate's.", "work_of_separation_J_per_m2": "The energy to part the interface into two relaxed slabs, with the film still strained.", "shortest_distance_across_A": "The shortest distance between an atom of the substrate and one of the film.", "interface_dipole_eV": "How far joining raises the film's levels against the substrate's, from where a common vacuum level puts them.", "standard_errors": "Rough allowances for tied endings, a field in a slab, charge in r²SCAN's bands or a semimetal's gap on the k-mesh. They aren't statistical, and leave out the method's own error."}, "search": ["the learned potential PET-MAD, with D3's dispersion, relaxed 32 placings, and has a work of separation of 0.54 J/m² for this one", "SrAgP ends, before relaxing and in one cell of its face, in Ag, P at 1.3 Å, Sr₂ at 2.5 Å", "SnO ends, before relaxing and in one cell of its face, in Sn, O₂ at 1.2 Å, Sn at 2.3 Å"], "other_endings": [], "bonding": "shortest distance across 2.62 Å (Sn–Ag, the film's atom first); contacts within 1.17 times their covalent radii and 0.7 Å of both atoms' shortest: Sn–Ag 4.1 per nm² at 2.62–3.13 Å", "structure": {"cell_A": [[0.0, 8.251, 0.0], [-8.788, 0.0, 0.0], [0.0, 0.0, 61.44]], "symbols": "Ag P Sr Sr Ag P Ag P Sr Sr Ag P Ag P Sr Sr Ag P Ag P Sr Sr Ag P Ag P Sr Sr Ag P Ag P Sr Sr P Ag Ag P Sr Sr Ag P Ag P Sr Sr Ag P Ag P Sr Sr Ag P Ag P Sr Sr Ag P Ag P Sr Sr Ag P Ag P Sr Sr P Ag Sn O O Sn Sn O O Sn Sn O O Sn Sn O O Sn Sn O O Sn Sn O O Sn Sn O O Sn Sn O O Sn Sn O O Sn Sn O O Sn Sn O O Sn Sn O O Sn Sn O O Sn Sn O O Sn Sn O O Sn Sn O O Sn Sn O O Sn Sn O O Sn Sn O O Sn Sn O O Sn Sn O O Sn Sn O O Sn Sn O O Sn Sn O O Sn Sn O O Sn", "substrate_atoms": 72, "positions_from_the_learned_potential_A": [[-2.2, 6.19, 6.81], [-4.39, 6.18, 7.79], [-2.19, 0.01, 9.12], [-2.2, 4.12, 9.12], [-0.0, 6.19, 10.32], [-0.0, 2.06, 10.22], [-2.19, 2.06, 11.58], [-2.2, 6.19, 11.58], [-0.0, 0.0, 12.85], [-0.0, 4.13, 12.85], [-2.2, 6.19, 14.12], [-2.2, 2.06, 14.12], [-4.39, 2.06, 15.39], [-4.39, 6.19, 15.39], [-2.2, 0.0, 16.65], [-2.2, 4.13, 16.65], [-0.0, 6.19, 17.92], [-0.0, 2.06, 17.92], [-2.2, 2.06, 19.19], [-2.2, 6.19, 19.19], [-0.0, 0.0, 20.46], [-0.0, 4.13, 20.46], [-2.2, 6.19, 21.73], [-2.2, 2.06, 21.73], [-4.39, 2.06, 23.0], [-4.39, 6.19, 23.0], [-2.2, 0.0, 24.26], [-2.2, 4.13, 24.26], [-8.78, 6.19, 25.58], [-0.0, 2.07, 25.49], [-2.19, 2.03, 26.75], [-2.2, 6.19, 26.88], [-4.38, 0.01, 28.08], [-4.4, 4.1, 27.99], [-2.19, 2.04, 29.23], [-4.39, 2.11, 30.4], [-6.59, 6.19, 6.81], [-8.79, 6.18, 7.79], [-6.59, 0.01, 9.12], [-6.59, 4.12, 9.12], [-4.4, 6.19, 10.32], [-4.39, 2.06, 10.22], [-6.59, 2.06, 11.58], [-6.59, 6.19, 11.58], [-4.39, 0.0, 12.85], [-4.39, 4.13, 12.85], [-6.59, 6.19, 14.12], [-6.59, 2.06, 14.12], [-8.79, 2.06, 15.39], [-8.79, 6.19, 15.39], [-6.59, 0.0, 16.65], [-6.59, 4.13, 16.65], [-4.39, 6.19, 17.92], [-4.39, 2.06, 17.92], [-6.59, 2.06, 19.19], [-6.59, 6.19, 19.19], [-4.39, 0.0, 20.46], [-4.39, 4.13, 20.46], [-6.59, 6.19, 21.73], [-6.59, 2.06, 21.73], [-8.79, 2.06, 23.0], [-8.79, 6.19, 23.0], [-6.59, 0.0, 24.26], [-6.59, 4.13, 24.26], [-4.39, 6.2, 25.56], [-4.39, 2.06, 25.5], [-6.6, 2.05, 26.74], [-6.59, 6.21, 26.88], [-8.78, 0.05, 28.1], [-0.01, 4.07, 28.08], [-6.61, 2.12, 29.23], [-0.02, 2.04, 30.61], [-7.23, 3.0, 54.63], [-0.2, 2.17, 53.51], [-6.35, 1.35, 53.44], [-8.11, 0.52, 52.32], [-7.23, 3.0, 49.7], [-0.2, 2.17, 48.59], [-6.36, 1.35, 48.52], [-8.11, 0.52, 47.41], [-7.23, 3.0, 44.91], [-0.2, 2.17, 43.79], [-6.36, 1.35, 43.73], [-8.11, 0.52, 42.61], [-7.23, 3.0, 40.12], [-0.2, 2.17, 39.0], [-6.36, 1.35, 38.94], [-8.11, 0.52, 37.82], [-7.21, 3.01, 35.22], [-0.19, 2.17, 34.17], [-6.39, 1.37, 33.97], [-8.16, 0.59, 32.91], [-3.72, 4.65, 54.63], [-5.48, 3.82, 53.51], [-2.84, 3.0, 53.44], [-4.6, 2.17, 52.32], [-3.72, 4.65, 49.7], [-5.48, 3.82, 48.59], [-2.84, 3.0, 48.52], [-4.6, 2.17, 47.41], [-3.72, 4.65, 44.91], [-5.48, 3.82, 43.79], [-2.84, 3.0, 43.73], [-4.6, 2.17, 42.61], [-3.72, 4.65, 40.12], [-5.48, 3.82, 39.0], [-2.84, 3.0, 38.94], [-4.6, 2.17, 37.82], [-3.66, 4.69, 35.13], [-5.41, 3.81, 34.09], [-2.78, 2.98, 33.98], [-4.58, 2.18, 33.01], [-5.47, 7.95, 54.63], [-7.23, 7.13, 53.51], [-4.6, 6.3, 53.44], [-6.35, 5.47, 52.32], [-5.48, 7.95, 49.7], [-7.23, 7.12, 48.59], [-4.6, 6.3, 48.52], [-6.36, 5.47, 47.41], [-5.48, 7.95, 44.91], [-7.23, 7.12, 43.79], [-4.6, 6.3, 43.73], [-6.36, 5.47, 42.61], [-5.48, 7.95, 40.12], [-7.23, 7.12, 39.0], [-4.6, 6.3, 38.94], [-6.36, 5.47, 37.82], [-5.52, 7.92, 35.14], [-7.3, 7.15, 33.92], [-4.61, 6.31, 33.93], [-6.33, 5.43, 32.8], [-1.96, 1.35, 54.63], [-3.72, 0.52, 53.51], [-1.08, 7.95, 53.44], [-2.84, 7.12, 52.32], [-1.96, 1.34, 49.7], [-3.72, 0.52, 48.59], [-1.08, 7.95, 48.52], [-2.84, 7.12, 47.41], [-1.96, 1.34, 44.91], [-3.72, 0.52, 43.79], [-1.08, 7.95, 43.73], [-2.84, 7.12, 42.61], [-1.96, 1.34, 40.12], [-3.72, 0.52, 39.0], [-1.08, 7.95, 38.94], [-2.84, 7.12, 37.82], [-1.97, 1.33, 35.22], [-3.77, 0.54, 34.1], [-1.15, 7.99, 33.92], [-2.89, 7.18, 32.78], [-0.2, 6.3, 54.63], [-1.96, 5.48, 53.51], [-8.11, 4.65, 53.44], [-1.08, 3.82, 52.32], [-0.2, 6.3, 49.7], [-1.96, 5.47, 48.59], [-8.11, 4.65, 48.52], [-1.08, 3.82, 47.41], [-0.2, 6.3, 44.91], [-1.96, 5.47, 43.79], [-8.11, 4.65, 43.73], [-1.08, 3.82, 42.61], [-0.2, 6.3, 40.12], [-1.96, 5.47, 39.0], [-8.11, 4.65, 38.94], [-1.08, 3.82, 37.82], [-0.22, 6.3, 35.08], [-1.92, 5.46, 33.89], [-8.05, 4.62, 33.96], [-1.01, 3.75, 32.87]], "relaxed_positions_A": [[-2.2, 6.19, 6.81], [-4.39, 6.18, 7.79], [-2.19, 0.01, 9.12], [-2.2, 4.12, 9.12], [-0.0, 6.19, 10.32], [-0.0, 2.06, 10.22], [-2.19, 2.06, 11.58], [-2.2, 6.19, 11.58], [0.0, 0.0, 12.85], [0.0, 4.13, 12.85], [-2.2, 6.19, 14.12], [-2.2, 2.06, 14.12], [-4.39, 2.06, 15.39], [-4.39, 6.19, 15.39], [-2.2, 0.0, 16.65], [-2.2, 4.13, 16.65], [0.0, 6.19, 17.92], [0.0, 2.06, 17.92], [-2.2, 2.06, 19.19], [-2.2, 6.19, 19.19], [0.0, 0.0, 20.46], [0.0, 4.13, 20.46], [-2.2, 6.19, 21.73], [-2.2, 2.06, 21.73], [-4.39, 2.06, 23.0], [-4.39, 6.19, 23.0], [-2.2, 0.0, 24.26], [-2.2, 4.13, 24.26], [-8.79, 6.18, 25.54], [-0.0, 2.06, 25.52], [-2.19, 2.05, 26.78], [-2.2, 6.18, 26.89], [-4.39, -0.01, 28.01], [-4.4, 4.13, 27.98], [-2.19, 2.04, 29.29], [-4.4, 2.07, 30.36], [-6.59, 6.19, 6.81], [-8.79, 6.18, 7.79], [-6.59, 0.01, 9.12], [-6.59, 4.12, 9.12], [-4.4, 6.19, 10.32], [-4.39, 2.06, 10.22], [-6.59, 2.06, 11.58], [-6.59, 6.19, 11.58], [-4.39, 0.0, 12.85], [-4.39, 4.13, 12.85], [-6.59, 6.19, 14.12], [-6.59, 2.06, 14.12], [-8.79, 2.06, 15.39], [-8.79, 6.19, 15.39], [-6.59, 0.0, 16.65], [-6.59, 4.13, 16.65], [-4.39, 6.19, 17.92], [-4.39, 2.06, 17.92], [-6.59, 2.06, 19.19], [-6.59, 6.19, 19.19], [-4.39, 0.0, 20.46], [-4.39, 4.13, 20.46], [-6.59, 6.19, 21.73], [-6.59, 2.06, 21.73], [-8.79, 2.06, 23.0], [-8.79, 6.19, 23.0], [-6.59, 0.0, 24.26], [-6.59, 4.13, 24.26], [-4.39, 6.19, 25.53], [-4.39, 2.06, 25.53], [-6.6, 2.07, 26.77], [-6.59, 6.19, 26.89], [-8.79, 0.0, 28.01], [-0.0, 4.1, 28.05], [-6.61, 2.09, 29.28], [-0.0, 2.0, 30.5], [-7.22, 3.02, 54.45], [-0.2, 2.19, 53.33], [-6.35, 1.37, 53.26], [-8.1, 0.54, 52.14], [-7.23, 3.02, 49.52], [-0.2, 2.19, 48.41], [-6.35, 1.37, 48.34], [-8.11, 0.54, 47.23], [-7.23, 3.02, 44.73], [-0.2, 2.19, 43.61], [-6.35, 1.37, 43.55], [-8.11, 0.54, 42.43], [-7.23, 3.02, 39.94], [-0.2, 2.19, 38.82], [-6.35, 1.37, 38.76], [-8.11, 0.54, 37.64], [-7.23, 3.03, 35.19], [-0.19, 2.19, 34.1], [-6.37, 1.37, 33.99], [-8.14, 0.58, 32.87], [-3.71, 4.67, 54.45], [-5.47, 3.84, 53.33], [-2.83, 3.02, 53.26], [-4.59, 2.19, 52.14], [-3.71, 4.67, 49.52], [-5.47, 3.84, 48.41], [-2.83, 3.02, 48.34], [-4.59, 2.19, 47.23], [-3.71, 4.67, 44.73], [-5.47, 3.84, 43.61], [-2.83, 3.02, 43.55], [-4.59, 2.19, 42.43], [-3.71, 4.67, 39.94], [-5.47, 3.84, 38.82], [-2.83, 3.02, 38.76], [-4.59, 2.19, 37.64], [-3.68, 4.7, 35.15], [-5.45, 3.84, 34.07], [-2.8, 3.01, 34.0], [-4.58, 2.19, 32.98], [-5.47, 7.97, 54.45], [-7.23, 7.15, 53.33], [-4.59, 6.32, 53.26], [-6.35, 5.49, 52.14], [-5.47, 7.97, 49.52], [-7.23, 7.14, 48.41], [-4.59, 6.32, 48.34], [-6.35, 5.49, 47.23], [-5.47, 7.97, 44.73], [-7.23, 7.14, 43.61], [-4.59, 6.32, 43.55], [-6.35, 5.49, 42.43], [-5.47, 7.97, 39.94], [-7.23, 7.14, 38.82], [-4.59, 6.32, 38.76], [-6.35, 5.49, 37.64], [-5.5, 7.94, 35.15], [-7.25, 7.14, 33.99], [-4.61, 6.32, 33.96], [-6.34, 5.47, 32.83], [-1.95, 1.37, 54.45], [-3.71, 0.54, 53.33], [-1.08, 7.97, 53.26], [-2.83, 7.15, 52.14], [-1.96, 1.36, 49.52], [-3.71, 0.54, 48.41], [-1.08, 7.97, 48.34], [-2.83, 7.14, 47.23], [-1.96, 1.36, 44.73], [-3.71, 0.54, 43.61], [-1.08, 7.97, 43.55], [-2.83, 7.14, 42.43], [-1.96, 1.36, 39.94], [-3.71, 0.54, 38.82], [-1.08, 7.97, 38.76], [-2.83, 7.14, 37.64], [-1.95, 1.35, 35.19], [-3.73, 0.53, 34.1], [-1.11, 7.99, 33.96], [-2.85, 7.17, 32.82], [-0.19, 6.32, 54.45], [-1.95, 5.5, 53.33], [-8.11, 4.67, 53.26], [-1.07, 3.84, 52.14], [-0.2, 6.32, 49.52], [-1.96, 5.49, 48.41], [-8.11, 4.67, 48.34], [-1.08, 3.84, 47.23], [-0.2, 6.32, 44.73], [-1.96, 5.49, 43.61], [-8.11, 4.67, 43.55], [-1.08, 3.84, 42.43], [-0.2, 6.32, 39.94], [-1.96, 5.49, 38.82], [-8.11, 4.67, 38.76], [-1.08, 3.84, 37.64], [-0.21, 6.31, 35.12], [-1.96, 5.5, 33.99], [-8.08, 4.65, 33.98], [-1.05, 3.79, 32.84]], "largest_force_eV_per_A": 0.059}, "notes_on_the_results": {"warnings": ["r²SCAN all but closes SnO's gap, so its edges are less sure.", "In r²SCAN's narrower gaps the two crystals' bands overlap, so charge that passes between them may make the offsets too small."]}, "run_times": ["structure search with the learned potential PET-MAD and D3 (172 atoms): 316 s on 16 vCPUs (AMD EPYC).", "r²SCAN+rVV10 potentials and edges of a bulk crystal in our DFT code, 2 runs (4 to 6 atoms): 4 to 7 s each on 16 vCPUs (AMD EPYC, Intel Xeon).", "HSE06 band edges of a bulk crystal in our DFT code, 2 runs (4 to 6 atoms): 8 to 20 s each on 16 vCPUs (AMD EPYC, Intel Xeon).", "r²SCAN+rVV10 relaxation of a slab in our DFT code, 3 runs (72 to 172 atoms): 81 to 477 s each on 16 vCPUs (Intel Xeon).", "r²SCAN+rVV10 single point of a slab in our DFT code (172 atoms): 208 s on 60 vCPUs (AMD EPYC).", "r²SCAN+rVV10 single point of a slab in our DFT code, 2 runs (72 to 100 atoms): 63 to 160 s each on 16 vCPUs (AMD EPYC, Intel Xeon)."]}